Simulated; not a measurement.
{"series": "The size of O on a site of P in crystals with a gap, at the charge 0", "what_changes": "the host", "about": "These values are gathered from the members' own records, and the series may have further members that aren't given here. A pair of members is compared in the methods that have both. The methods disagree on it if two put it in opposite orders, each by more than any stated margin, and it's otherwise too close to tell if one is within that margin. Signs are counted likewise. A percentage is null where the mean size is within the margin. Agreement between methods doesn't show that they're right.", "quantities": [{"quantity": "the relaxation volume, in Å³", "methods_and_checks": ["Plane-wave PAW DFT, from supercells' stresses, with each method on its own lattice. Against measurements, and as a share of their mean size, HSE06 missed the volumes of 12 dopants in Si, Ge, GaAs and diamond by 20% on average, the pressure shifts of 16 levels in Si, Ge, GaAs and InP by 19%, and the traceless dipoles of 6 defects in Si and diamond by 26%, with every clear sign right. Most of those levels' shifts are largely the band's own. No other host was checked, and so no oxide or nitride."], "members": [{"member": "zinc-blende GaP", "HSE06": -12.7, "DD-r²SCAN": -12.4, "r²SCAN": -12.4}, {"member": "zinc-blende InP", "HSE06": -19.1, "DD-r²SCAN": -19.2, "r²SCAN": -19.0}], "agreement": {"margin": 0.7, "all methods": {"on_each_member's_sign": {"agree": 2, "disagree": 0}, "on_each_pair's_order": {"agree": 1, "disagree": 0}}, "DD-r²SCAN against HSE06": {"on_each_member's_sign": {"agree": 2, "disagree": 0}, "on_each_pair's_order": {"agree": 1, "disagree": 0}, "mean_difference": 0.1, "mean_absolute_difference_as_percent_of_the_mean_size": 1.3, "mean_absolute_difference_in_changes_between_members_as_percent_of_their_mean_size": 6.2}, "r²SCAN against HSE06": {"on_each_member's_sign": {"agree": 2, "disagree": 0}, "on_each_pair's_order": {"agree": 1, "disagree": 0}, "mean_difference": 0.2, "mean_absolute_difference_as_percent_of_the_mean_size": 1.3, "mean_absolute_difference_in_changes_between_members_as_percent_of_their_mean_size": 3.1}}}]}